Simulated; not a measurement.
{"series": "Crystals of B and Ni", "what_changes": "the composition, and with it the structure", "about": "These values are gathered from the members' own records, and the series may have further members that aren't given here. A pair of members is compared in the methods that have both. The methods disagree on it if two put it in opposite orders, each by more than any stated margin, and it's otherwise too close to tell if one is within that margin. Signs are counted likewise. A percentage is null where the mean size is within the margin. Agreement between methods doesn't show that they're right.", "quantities": [{"quantity": "the static energy of formation from the elements, in eV an atom", "methods_and_checks": ["Plane-wave PAW DFT, with no Hubbard U or spin–orbit coupling. rev-vdW-DF2 made the structures, and the other functionals are single points on those. Each energy had a search for lower electronic states, and is extrapolated to no smearing. optB88-vdW is close kin to rev-vdW-DF2, so their agreement shows little, and RPBE has no dispersion, which leaves layered and molecular crystals strained or unbound. B is counted from α-boron. This sort of solid hasn't been checked against measurements here."], "members": [{"member": "NiB in Cmcm (63)", "rev-vdW-DF2": -0.238, "r²SCAN+rVV10": -0.253, "optB88-vdW": -0.192, "RPBE": -0.227}, {"member": "Ni4B3 in Pnma (62)", "rev-vdW-DF2": -0.28, "r²SCAN+rVV10": -0.29, "optB88-vdW": -0.234, "RPBE": -0.266}, {"member": "Ni2B in I4/mcm (140)", "rev-vdW-DF2": -0.286, "r²SCAN+rVV10": -0.295, "optB88-vdW": -0.238, "RPBE": -0.274}, {"member": "Ni3B in Pnma (62)", "rev-vdW-DF2": -0.261, "r²SCAN+rVV10": -0.242, "optB88-vdW": -0.235, "RPBE": -0.25}, {"member": "Ni23B6 in Fm-3m (225)", "rev-vdW-DF2": -0.189, "r²SCAN+rVV10": -0.171, "optB88-vdW": -0.169, "RPBE": -0.182}], "agreement": {"margin": 0.01, "all methods": {"on_each_member's_sign": {"agree": 5, "disagree": 0}, "on_each_pair's_order": {"agree": 6, "disagree": 1, "too_close_to_tell": 3}}, "r²SCAN+rVV10 against rev-vdW-DF2": {"on_each_member's_sign": {"agree": 5, "disagree": 0}, "on_each_pair's_order": {"agree": 8, "disagree": 1, "too_close_to_tell": 1}, "mean_difference": 0.0006, "mean_absolute_difference_as_percent_of_the_mean_size": 5.7, "mean_absolute_difference_in_changes_between_members_as_percent_of_their_mean_size": 40.7}, "optB88-vdW against rev-vdW-DF2": {"on_each_member's_sign": {"agree": 5, "disagree": 0}, "on_each_pair's_order": {"agree": 7, "disagree": 0, "too_close_to_tell": 3}, "mean_difference": 0.0372, "mean_absolute_difference_as_percent_of_the_mean_size": 14.8, "mean_absolute_difference_in_changes_between_members_as_percent_of_their_mean_size": 32.2}, "RPBE against rev-vdW-DF2": {"on_each_member's_sign": {"agree": 5, "disagree": 0}, "on_each_pair's_order": {"agree": 9, "disagree": 0, "too_close_to_tell": 1}, "mean_difference": 0.011, "mean_absolute_difference_as_percent_of_the_mean_size": 4.4, "mean_absolute_difference_in_changes_between_members_as_percent_of_their_mean_size": 6.4}}}]}